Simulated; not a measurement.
{"formula": "Lu5Sn3O", "space_group": "I4/mcm", "property": "magnetic ground state among collinear orders", "method": {"name": "r²SCAN", "program": "dft", "known_error": "On metals with no moment on V to Ni or in an f shell in our tests, it told rightly whether a magnet has a net moment or is an antiferromagnet in 4 of 7, gave moments to 7 of 18 that have no magnetic order, and made weak magnets' moments several times too large. Its competing phases and elements may have used any of our builds. Put on one zero, their energies agreed within 0.13 meV per atom in nine of ten, but about one magnetic run in fifty ended in another state."}, "notes": ["The moments are spins alone, and a site's is that within a sphere whose radius is about 0.4 of its atom's shortest bond.", "A label such as Lu1 counts that element's sites, in the structure's order.", "The values with spin–orbit coupling rest on a further run, with no atom moved and the spins started along c. All the others leave it out.", "The polarisation is averaged over about 0.1 eV."], "caution": "Some of these results are doubtful; see the notes after them.", "structure": {"cell": {"a": 7.97, "c": 13.491}, "sites": [["Lu", "4c", 0, 0, 0], ["Lu", "16l", 0.1508, 0.6508, 0.1499], ["Sn", "4a", 0, 0, 0.25], ["Sn", "8h", 0.353, 0.853, 0], ["O", "4b", 0, 0.5, 0.25]], "relaxed_in": "r²SCAN", "starting_structure": "a guess, made by putting other elements into another crystal's structure, and relaxing or resizing it with learned potentials"}, "values": {"magnetic_order": "ferromagnetic", "kind_of_order_is_decided_in_this_method": false, "net_moment_μB_per_formula_unit": 1.08, "magnetisation_T": 0.059, "site_moments_μB": {"Lu1": 0.05, "Lu2": 0.05, "Sn1": -0.05}, "spin_polarisation_at_fermi_level_percent": 69, "with_spin_orbit": {"net_spin_moment_μB_per_formula_unit": 1.0}, "without_it_on_the_same_k_points": {"net_spin_moment_μB_per_formula_unit": 1.0}, "list_of_orders": [{"order": "parallel spins", "energy_meV_per_magnetic_atom": 0}, {"order": "no moments", "energy_meV_per_magnetic_atom": 9.6}]}, "ground_state": {"method": "r²SCAN", "program": "dft", "energy_above_hull_meV_per_atom": 0}, "notes_on_the_results": {"notes": ["By their coarse meshes of k-points, the list's energies can be several meV off.", "The magnetic order is undecided, since a rougher run with opposed spins, which are slight within the atomic spheres, ended near or below parallel spins and wasn't followed up. The values are for the lowest of the other states. DFT often gives a metal weak moments that the real one lacks, so this one's may not be real.", "No state is clearly lower than this one, of those found from seven collinear starts. The list's distances and energies, per Lu, are from rougher runs with fewer k-points, on the structure relaxed from parallel spins. With the two compared states relaxed and with the full k-points, the best other state lies 9.9 meV per Lu higher. Most of the moment lies outside the spheres of the atoms that count as magnetic, so these energies aren't couplings between those atoms' spins. One rougher run, whose opposed spins are slight within the atomic spheres, ended 3.4 meV per Lu above parallel spins, and isn't counted among the other states. So parallel spins may lead by less or not at all."]}}